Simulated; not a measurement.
{"material": "I-43d Y₂C₃(110) on P4mm PbTiO₃(100)", "family": "metals on semiconductors and insulators", "design": {"substrate": "PbTiO3", "film": "Y2C3", "fit": 1}, "method": "One abrupt interface between two stoichiometric slabs in vacuum, at 0 K, with the film strained to the substrate. Each crystal was relaxed beforehand in r²SCAN+rVV10 in VASP. The learned potential PET-MAD ranked its faces and endings, and with D3 chose the arrangement, and but for a ferromagnet set the film's thinning and inner displacements and each slab's far face, which DFT holds as they are. r²SCAN+rVV10 in our DFT code (PAW, 480 eV, dipole correction) relaxed up to 6 Å on each side of the interface, and the same atoms of each slab alone, for up to three pairs of endings. The values are those of the pair with the highest work of separation less what its two cuts cost in the potential. Band edges are those of the unstrained bulk crystals in HSE06, plus any spin–orbit shift from r²SCAN in VASP, lined up by the atoms' potentials in each slab's middle, and followed to the interface along any field there.", "check_against_measurements": {"summary": "The barriers were compared with published measurements on 249 pairs, whatever face was measured and with a pair's two barriers related by its measured gap, and were 0.45 eV off for electrons and 0.53 for holes (root mean square), with the largest misses on wide gaps. Their differences between two substrates under one metal beat predicting none, though for electrons only narrowly without the gaps of over 5 eV, but those between two metals on one substrate didn't: they were 0.44 eV off against 0.38, though 70% of those measured at 0.2 eV or more had the right sign. The works were compared with those of 62 pairs, mostly from liquid drops on ceramics or glass and then raised by 28% (the median by which the solid metals' calculated surface energies exceed their liquids' measured surface tensions), and were 0.76 J/m² too high on average, most of all on nitrides, SiC and diamond, and their differences were worse than predicting none (1.04 against 0.54 J/m²). The dipole is unchecked. Where two metals' barriers were calculated to differ by 0.65 eV or more, the measured difference was typically a third of that, so a ranking of metals is the calculation's, and may not hold in real contacts. The 25 electron barriers that were calculated at 0.6 eV or less, with 1.5 eV or more for holes, were 0.5 eV too low on average. About a fifth of the library was added after this comparison: most of its magnets, ordered alloys and semimetals, every crystal of over 24 atoms, and those with Pr, Nd or a noble gas. Eleven electron barriers with those metals, seven of them Cr's, were then 0.77 eV off, or 0.43 without Cr on BN, which was 2.2 eV too low. Three more were stopped unfinished.", "properties": {"electron barrier": {"bar": "missed, with an error in a change of substrate of 0.63 eV, against a bar of 0.40 and 1.31 for predicting no change", "least_change_taken_as_resolved": "0.65 eV"}, "hole barrier": {"bar": "missed, with an error in a change of substrate of 0.80 eV, against a bar of 0.40 and 1.71 for predicting no change", "least_change_taken_as_resolved": "0.8 eV"}}, "failed": {"a barrier's change between two metals on one substrate": "an error of 0.44 eV, against a bar of 0.40 and 0.38 for predicting no change", "work of separation": "an error in a change of 1.04 J/m², against a bar of 0.45 and 0.54 for predicting no change"}}, "known_limit": "Against measurements of liquid metals on crystals with a gap, this method's works of separation did worse than predicting no change. They are those of ideal, clean faces, and can be many times the measured ones, above all on diamond, SiC and nitrides. Where a line on other endings gives only their values, their warnings weren't printed. Such an ending may have a field, charge in its bands, next to no gap or rearranged atoms, as about half of those in a test of junctions did.", "warnings": ["Nothing tests whether the two crystals would react, or whether this interface could be grown. Other faces, endings or oxygen contents can give very different values."], "caution": "Some of these results are doubtful; see the notes after them.", "substrate": {"formula": "PbTiO3", "space_group": "P4mm", "lattice_lengths_A": [3.895, 3.895, 4.133], "face": "(100)", "cells_in_the_ending": 1, "outer_planes_before_relaxing": "TiO₂, PbO at 1.9 Å", "hse06_gap_eV": 2.86, "spin_orbit_coupling_included": true, "bare_ionisation_energy_eV": 6.21, "bare_electron_affinity_eV": 3.35}, "film": {"formula": "Y2C3", "space_group": "I-43d", "lattice_lengths_A": [8.221, 8.221, 8.221], "face": "(110)", "cells_in_the_ending": 1, "outer_planes_before_relaxing": "Y₂C, Y at 0.6 Å, C₃ at 1.4 Å, C at 1.7 Å", "bare_work_function_eV": 3.15}, "fit": "2 cells of Y₂C₃(110) on 6 of PbTiO₃(100), with [001] along [001], in 96.6 Å² and 230 atoms; the film is strained by +0.5% and +0.5% in the plane and +0.2% along its normal", "values": {"electron_barrier_eV": 0.2, "hole_barrier_eV": 2.65, "work_of_separation_J_per_m2": 2.94, "shortest_distance_across_A": 2.03, "interface_dipole_eV": -0.41}, "standard_errors": {"electron_barrier_eV": 0.2, "hole_barrier_eV": 0.2}, "definitions": {"electron_barrier_eV": "The substrate's conduction edge less the Fermi level.", "hole_barrier_eV": "The Fermi level less the substrate's valence edge.", "work_of_separation_J_per_m2": "The energy to part the interface into two relaxed slabs, with the film still strained.", "shortest_distance_across_A": "The shortest distance between an atom of the substrate and one of the film.", "interface_dipole_eV": "How far joining raises the film's levels against the substrate's, from where a common vacuum level puts them.", "standard_errors": "Rough allowances for tied endings, a field in a slab or charge in r²SCAN's bands. They aren't statistical, and leave out the method's own error."}, "search": ["the learned potential PET-MAD, with D3's dispersion, relaxed 96 placings of 6 pairs of endings, and has a work of separation of 3.19 J/m² for this one", "PbTiO₃ ends, before relaxing and in one cell of its face, in TiO₂, PbO at 1.9 Å", "Y₂C₃ ends, before relaxing and in one cell of its face, in Y₂C, Y at 0.6 Å, C₃ at 1.4 Å, C at 1.7 Å"], "other_endings": ["in the same DFT with Y₂C₃ ending in YC, Y at 0.6 Å, C₃ at 1.4 Å, C at 1.7 Å, which ranks 0.56 J/m² behind: electron barrier 0.21 eV, hole barrier 2.65 eV, dipole −1.05 eV and work of separation 2.51 J/m²", "in the same DFT with Y₂C₃ ending in C, Y at 0.3 Å, C₃ at 1.1 Å, C at 1.5 Å, which ranks 1.11 J/m² behind: electron barrier 0.39 eV, hole barrier 2.47 eV, dipole −0.99 eV and work of separation 1.81 J/m²"], "bonding": "shortest distance across 2.03 Å (C–Ti, the film's atom first); contacts within 1.17 times their covalent radii and 0.7 Å of both atoms' shortest: C–Ti 5.2 per nm² at 2.03–2.59 Å, Y–O 24.8 per nm² at 2.25–2.65 Å", "structure": {"cell_A": [[0.0, 8.266, 0.0], [-11.686, 0.0, 0.0], [0.0, 0.0, 44.8]], "symbols": "Pb O Ti O O Pb O Ti O O Pb O Ti O O Pb O Ti O O Pb O Ti O O Pb O Ti O O Pb O Ti O O Pb O Ti O O Pb O Ti O O Pb O Ti O O Pb O Ti O O Pb O Ti O O Pb O Ti O O Pb O Ti O O Pb O Ti O O Pb O Ti O O Pb O Ti O O Pb O Ti O O Pb O Ti O O Pb O Ti O O Pb O Ti O O Pb O Ti O O Pb O Ti O O Pb O Ti O O Pb O Ti O O Pb O Ti O O Pb O Ti O O Pb O Ti O O Pb O Ti O O Pb O Ti O O C Y C C C C Y C Y Y C Y C C C C Y C Y Y C Y C C C C Y C Y Y C Y C C C C Y C Y Y C Y C C C C Y C Y Y C Y C C C C Y C Y Y C Y C C C C Y C Y Y C Y C C C C Y C Y Y", "substrate_atoms": 150, "positions_from_the_learned_potential_A": [[-7.78, 8.09, 7.3], [-5.85, 2.58, 7.29], [-5.84, 2.21, 9.14], [-5.85, 0.44, 9.15], [-7.79, 2.58, 9.17], [-7.78, 8.25, 11.17], [-5.85, 2.56, 11.14], [-5.84, 2.23, 13.08], [-5.84, 0.44, 13.08], [-7.79, 2.54, 13.08], [-7.79, 0.02, 15.03], [-5.84, 2.54, 15.03], [-5.84, 2.23, 16.97], [-5.84, 0.44, 16.97], [-7.79, 2.54, 16.97], [-7.79, 0.02, 18.92], [-5.84, 2.54, 18.92], [-5.87, 2.3, 20.89], [-5.87, 0.46, 20.96], [-7.81, 2.55, 20.87], [-7.64, 0.07, 22.67], [-5.96, 2.56, 22.8], [-5.86, 2.55, 24.89], [-5.87, 0.35, 24.83], [-7.85, 2.56, 25.13], [-7.78, 3.96, 7.3], [-5.85, 6.71, 7.29], [-5.84, 6.35, 9.14], [-5.85, 4.57, 9.15], [-7.79, 6.71, 9.17], [-7.78, 4.12, 11.17], [-5.85, 6.69, 11.14], [-5.84, 6.36, 13.08], [-5.84, 4.58, 13.08], [-7.79, 6.68, 13.08], [-7.79, 4.15, 15.03], [-5.84, 6.68, 15.03], [-5.84, 6.36, 16.97], [-5.84, 4.58, 16.97], [-7.79, 6.68, 16.97], [-7.79, 4.15, 18.92], [-5.84, 6.68, 18.92], [-5.86, 6.33, 20.88], [-5.84, 4.54, 20.88], [-7.81, 6.69, 20.9], [-7.87, 4.09, 22.79], [-5.88, 6.68, 22.81], [-5.81, 6.54, 24.97], [-5.83, 4.52, 24.92], [-7.84, 6.57, 25.09], [-3.89, 8.09, 7.3], [-1.95, 2.58, 7.29], [-1.94, 2.21, 9.14], [-1.95, 0.44, 9.15], [-3.9, 2.58, 9.17], [-3.89, 8.25, 11.17], [-1.95, 2.56, 11.14], [-1.95, 2.23, 13.08], [-1.95, 0.44, 13.08], [-3.9, 2.54, 13.08], [-3.9, 0.02, 15.03], [-1.95, 2.54, 15.03], [-1.95, 2.23, 16.97], [-1.95, 0.44, 16.97], [-3.9, 2.54, 16.97], [-3.9, 0.02, 18.92], [-1.95, 2.54, 18.92], [-1.95, 2.26, 20.88], [-1.9, 0.45, 20.93], [-3.9, 2.52, 20.93], [-4.03, 0.05, 22.6], [-1.87, 2.6, 22.79], [-1.93, 2.44, 24.85], [-1.88, 0.39, 24.9], [-3.89, 2.52, 24.71], [-3.89, 3.96, 7.3], [-1.95, 6.71, 7.29], [-1.94, 6.35, 9.14], [-1.95, 4.57, 9.15], [-3.9, 6.71, 9.17], [-3.89, 4.12, 11.17], [-1.95, 6.69, 11.14], [-1.95, 6.36, 13.08], [-1.95, 4.58, 13.08], [-3.9, 6.68, 13.08], [-3.9, 4.15, 15.03], [-1.95, 6.68, 15.03], [-1.95, 6.36, 16.97], [-1.95, 4.58, 16.97], [-3.9, 6.68, 16.97], [-3.9, 4.15, 18.92], [-1.95, 6.68, 18.92], [-1.93, 6.37, 20.84], [-1.95, 4.59, 20.89], [-3.89, 6.68, 20.91], [-3.88, 4.15, 22.7], [-1.86, 6.69, 22.82], [-1.96, 6.64, 24.68], [-1.95, 4.63, 24.88], [-3.85, 6.66, 24.82], [-11.68, 8.09, 7.3], [-9.74, 2.58, 7.29], [-9.73, 2.21, 9.14], [-9.74, 0.44, 9.15], [-0.0, 2.58, 9.17], [-11.68, 8.25, 11.17], [-9.74, 2.56, 11.14], [-9.74, 2.23, 13.08], [-9.74, 0.44, 13.08], [0.0, 2.54, 13.08], [0.0, 0.02, 15.03], [-9.74, 2.54, 15.03], [-9.74, 2.23, 16.97], [-9.74, 0.44, 16.97], [0.0, 2.54, 16.97], [0.0, 0.02, 18.92], [-9.74, 2.54, 18.92], [-9.72, 2.24, 20.9], [-9.75, 0.43, 20.96], [-11.67, 2.55, 20.89], [-0.01, 0.18, 22.59], [-9.74, 2.61, 22.83], [-9.76, 2.52, 25.34], [-9.73, 0.27, 25.16], [-11.67, 2.55, 24.98], [-11.68, 3.96, 7.3], [-9.74, 6.71, 7.29], [-9.73, 6.35, 9.14], [-9.74, 4.57, 9.15], [-0.0, 6.71, 9.17], [-11.68, 4.12, 11.17], [-9.74, 6.69, 11.14], [-9.74, 6.36, 13.08], [-9.74, 4.58, 13.08], [0.0, 6.68, 13.08], [0.0, 4.15, 15.03], [-9.74, 6.68, 15.03], [-9.74, 6.36, 16.97], [-9.74, 4.58, 16.97], [0.0, 6.68, 16.97], [0.0, 4.15, 18.92], [-9.74, 6.68, 18.92], [-9.74, 6.38, 20.82], [-9.74, 4.6, 20.89], [-11.67, 6.71, 20.9], [-11.62, 4.1, 22.72], [-9.76, 6.6, 22.92], [-9.73, 6.56, 24.73], [-9.76, 4.63, 25.31], [-11.66, 6.61, 25.17], [-3.75, 0.07, 37.51], [-10.31, 6.45, 37.39], [-3.25, 7.27, 37.07], [-0.42, 7.92, 36.58], [-5.76, 4.95, 36.47], [-8.46, 7.42, 36.36], [-7.55, 1.75, 35.81], [-7.8, 7.58, 35.25], [-5.12, 7.15, 35.32], [-8.05, 5.07, 35.3], [-4.99, 1.51, 35.24], [-10.3, 8.08, 34.52], [-5.68, 1.35, 34.1], [-2.95, 7.33, 33.97], [-9.04, 1.86, 33.88], [-6.29, 5.66, 33.53], [-7.4, 8.04, 32.91], [-7.13, 5.54, 32.51], [-9.79, 5.16, 32.33], [-1.03, 7.21, 32.32], [-9.97, 7.62, 32.25], [-4.51, 5.85, 31.87], [-9.24, 7.94, 31.15], [-6.14, 7.91, 30.75], [-5.99, 0.95, 31.02], [-2.97, 7.17, 30.74], [-7.43, 5.92, 30.03], [-2.26, 8.09, 30.16], [-10.94, 7.3, 29.44], [-8.01, 0.98, 29.54], [-5.55, 5.46, 28.1], [-4.63, 7.71, 28.93], [-5.67, 6.28, 27.0], [-8.67, 7.16, 28.0], [-9.18, 5.97, 28.12], [-5.57, 1.27, 27.83], [-7.56, 4.61, 26.52], [-5.72, 2.22, 26.88], [-7.66, 0.38, 26.24], [-3.94, 0.54, 26.0], [-9.59, 4.2, 37.51], [-4.47, 2.32, 37.39], [-9.09, 3.14, 37.07], [-6.26, 3.78, 36.58], [-11.6, 0.82, 36.47], [-2.62, 3.29, 36.36], [-1.7, 5.88, 35.81], [-1.96, 3.45, 35.25], [-10.96, 3.01, 35.32], [-2.2, 0.94, 35.3], [-10.83, 5.65, 35.24], [-4.46, 3.95, 34.52], [-11.53, 5.49, 34.1], [-8.79, 3.19, 33.97], [-3.2, 5.99, 33.88], [-0.45, 1.53, 33.53], [-1.56, 3.91, 32.91], [-1.29, 1.41, 32.51], [-3.94, 1.03, 32.33], [-6.87, 3.07, 32.32], [-4.13, 3.49, 32.25], [-10.32, 1.89, 31.84], [-3.46, 3.63, 31.06], [-0.12, 3.94, 30.87], [-11.59, 5.29, 30.65], [-8.63, 3.31, 30.68], [-1.41, 2.02, 29.89], [-7.53, 3.44, 29.87], [-5.27, 3.28, 29.24], [-2.07, 5.17, 29.5], [-10.65, 1.48, 28.42], [-10.15, 3.91, 29.06], [-10.08, 2.09, 27.32], [-2.12, 3.42, 27.93], [-2.06, 2.61, 26.87], [-1.05, 6.86, 27.81], [-0.04, 0.45, 26.33], [-2.15, 6.59, 27.17], [-3.82, 4.61, 26.29], [-0.23, 4.6, 26.3]], "relaxed_positions_A": [[-7.78, 8.09, 7.3], [-5.85, 2.58, 7.29], [-5.84, 2.21, 9.14], [-5.85, 0.44, 9.15], [-7.79, 2.58, 9.17], [-7.78, 8.25, 11.17], [-5.85, 2.56, 11.14], [-5.84, 2.23, 13.08], [-5.84, 0.44, 13.08], [-7.79, 2.54, 13.08], [-7.79, 0.02, 15.03], [-5.84, 2.54, 15.03], [-5.84, 2.23, 16.97], [-5.84, 0.44, 16.97], [-7.79, 2.54, 16.97], [-7.79, 0.02, 18.92], [-5.84, 2.54, 18.92], [-5.86, 2.29, 20.89], [-5.87, 0.46, 20.94], [-7.81, 2.56, 20.86], [-7.65, 0.07, 22.7], [-5.98, 2.52, 22.83], [-5.87, 2.54, 24.92], [-5.87, 0.37, 24.87], [-7.86, 2.55, 25.22], [-7.78, 3.96, 7.3], [-5.85, 6.71, 7.29], [-5.84, 6.35, 9.14], [-5.85, 4.57, 9.15], [-7.79, 6.71, 9.17], [-7.78, 4.12, 11.17], [-5.85, 6.69, 11.14], [-5.84, 6.36, 13.08], [-5.84, 4.58, 13.08], [-7.79, 6.68, 13.08], [-7.79, 4.15, 15.03], [-5.84, 6.68, 15.03], [-5.84, 6.36, 16.97], [-5.84, 4.58, 16.97], [-7.79, 6.68, 16.97], [-7.79, 4.15, 18.92], [-5.84, 6.68, 18.92], [-5.86, 6.33, 20.9], [-5.85, 4.54, 20.91], [-7.8, 6.7, 20.91], [-7.88, 4.06, 22.8], [-5.88, 6.69, 22.83], [-5.81, 6.56, 24.99], [-5.83, 4.52, 24.95], [-7.85, 6.59, 25.1], [-3.89, 8.09, 7.3], [-1.95, 2.58, 7.29], [-1.94, 2.21, 9.14], [-1.95, 0.44, 9.15], [-3.9, 2.58, 9.17], [-3.89, 8.25, 11.17], [-1.95, 2.56, 11.14], [-1.95, 2.23, 13.08], [-1.95, 0.44, 13.08], [-3.9, 2.54, 13.08], [-3.9, 0.02, 15.03], [-1.95, 2.54, 15.03], [-1.95, 2.23, 16.97], [-1.95, 0.44, 16.97], [-3.9, 2.54, 16.97], [-3.9, 0.02, 18.92], [-1.95, 2.54, 18.92], [-1.94, 2.28, 20.89], [-1.9, 0.46, 20.93], [-3.9, 2.53, 20.95], [-4.01, 0.05, 22.63], [-1.83, 2.59, 22.8], [-1.92, 2.47, 24.86], [-1.85, 0.39, 24.9], [-3.89, 2.54, 24.68], [-3.89, 3.96, 7.3], [-1.95, 6.71, 7.29], [-1.94, 6.35, 9.14], [-1.95, 4.57, 9.15], [-3.9, 6.71, 9.17], [-3.89, 4.12, 11.17], [-1.95, 6.69, 11.14], [-1.95, 6.36, 13.08], [-1.95, 4.58, 13.08], [-3.9, 6.68, 13.08], [-3.9, 4.15, 15.03], [-1.95, 6.68, 15.03], [-1.95, 6.36, 16.97], [-1.95, 4.58, 16.97], [-3.9, 6.68, 16.97], [-3.9, 4.15, 18.92], [-1.95, 6.68, 18.92], [-1.93, 6.37, 20.86], [-1.94, 4.58, 20.88], [-3.89, 6.69, 20.92], [-3.9, 4.13, 22.74], [-1.86, 6.7, 22.83], [-1.94, 6.65, 24.68], [-1.94, 4.64, 24.88], [-3.84, 6.68, 24.83], [-11.68, 8.09, 7.3], [-9.74, 2.58, 7.29], [-9.73, 2.21, 9.14], [-9.74, 0.44, 9.15], [-0.0, 2.58, 9.17], [-11.68, 8.25, 11.17], [-9.74, 2.56, 11.14], [-9.74, 2.23, 13.08], [-9.74, 0.44, 13.08], [0.0, 2.54, 13.08], [0.0, 0.02, 15.03], [-9.74, 2.54, 15.03], [-9.74, 2.23, 16.97], [-9.74, 0.44, 16.97], [0.0, 2.54, 16.97], [0.0, 0.02, 18.92], [-9.74, 2.54, 18.92], [-9.73, 2.24, 20.89], [-9.75, 0.42, 20.94], [-11.67, 2.55, 20.87], [-0.02, 0.2, 22.61], [-9.74, 2.59, 22.79], [-9.76, 2.51, 25.54], [-9.74, 0.26, 25.23], [-11.65, 2.54, 25.09], [-11.68, 3.96, 7.3], [-9.74, 6.71, 7.29], [-9.73, 6.35, 9.14], [-9.74, 4.57, 9.15], [-0.0, 6.71, 9.17], [-11.68, 4.12, 11.17], [-9.74, 6.69, 11.14], [-9.74, 6.36, 13.08], [-9.74, 4.58, 13.08], [0.0, 6.68, 13.08], [0.0, 4.15, 15.03], [-9.74, 6.68, 15.03], [-9.74, 6.36, 16.97], [-9.74, 4.58, 16.97], [0.0, 6.68, 16.97], [0.0, 4.15, 18.92], [-9.74, 6.68, 18.92], [-9.74, 6.39, 20.84], [-9.74, 4.6, 20.89], [-11.67, 6.72, 20.9], [-11.59, 4.09, 22.75], [-9.76, 6.62, 22.93], [-9.74, 6.57, 24.74], [-9.77, 4.66, 25.34], [-11.67, 6.62, 25.2], [-3.75, 0.04, 37.56], [-10.31, 6.43, 37.45], [-3.24, 7.24, 37.12], [-0.42, 7.89, 36.64], [-5.76, 4.92, 36.52], [-8.46, 7.4, 36.42], [-7.54, 1.72, 35.87], [-7.8, 7.56, 35.3], [-5.11, 7.12, 35.38], [-8.04, 5.05, 35.35], [-4.99, 1.49, 35.3], [-10.3, 8.05, 34.58], [-5.68, 1.33, 34.15], [-2.95, 7.3, 34.03], [-9.04, 1.84, 33.93], [-6.29, 5.64, 33.59], [-7.4, 8.02, 32.96], [-7.13, 5.52, 32.57], [-9.78, 5.13, 32.38], [-1.03, 7.18, 32.38], [-9.97, 7.6, 32.3], [-4.51, 5.87, 31.95], [-9.24, 7.84, 31.19], [-6.15, 7.88, 30.77], [-5.99, 0.92, 30.97], [-2.96, 7.2, 30.79], [-7.43, 5.89, 30.07], [-2.2, 8.07, 30.17], [-10.98, 7.25, 29.46], [-8.05, 0.96, 29.53], [-5.59, 5.36, 28.08], [-4.61, 7.62, 28.93], [-5.7, 6.21, 27.04], [-8.68, 7.17, 28.11], [-9.18, 5.97, 28.18], [-5.53, 1.2, 27.84], [-7.63, 4.67, 26.5], [-5.68, 2.15, 26.91], [-7.65, 0.37, 26.28], [-3.87, 0.58, 26.04], [-9.59, 4.18, 37.56], [-4.46, 2.3, 37.45], [-9.09, 3.11, 37.12], [-6.26, 3.76, 36.64], [-11.6, 0.79, 36.52], [-2.62, 3.26, 36.42], [-1.7, 5.85, 35.87], [-1.96, 3.43, 35.3], [-10.96, 2.99, 35.38], [-2.2, 0.92, 35.35], [-10.83, 5.62, 35.3], [-4.46, 3.92, 34.58], [-11.52, 5.46, 34.15], [-8.79, 3.17, 34.03], [-3.2, 5.97, 33.93], [-0.44, 1.51, 33.59], [-1.55, 3.88, 32.96], [-1.28, 1.38, 32.57], [-3.94, 1.0, 32.38], [-6.87, 3.05, 32.38], [-4.12, 3.47, 32.3], [-10.31, 1.84, 31.9], [-3.47, 3.72, 31.14], [-0.1, 3.92, 30.95], [-11.59, 5.26, 30.7], [-8.62, 3.23, 30.72], [-1.29, 1.96, 29.8], [-7.52, 3.41, 29.94], [-5.24, 3.25, 29.25], [-2.1, 5.11, 29.59], [-10.82, 1.51, 28.56], [-10.14, 3.87, 29.08], [-10.11, 1.99, 27.47], [-2.16, 3.43, 27.96], [-2.13, 2.63, 26.9], [-1.13, 6.87, 27.81], [-0.05, 0.45, 26.36], [-2.27, 6.63, 27.25], [-3.81, 4.65, 26.29], [-0.25, 4.62, 26.36]], "largest_force_eV_per_A": 0.047}, "notes_on_the_results": {"warnings": ["The Fermi level has reached r²SCAN's own conduction band, whose carriers hold it back, so the barriers are less sure. The edges are read just behind the relaxed atoms.", "The interface has rearranged, moving an atom of Y in Y₂C₃ by 3.5 Å. The work includes that, and another search could end elsewhere."]}, "run_times": ["structure search with the learned potential PET-MAD and D3 (230 atoms): 1,311 s on 16 vCPUs (AMD EPYC).", "r²SCAN+rVV10 potentials and edges of a bulk crystal in our DFT code (5 atoms): 4 s on 16 vCPUs (AMD EPYC).", "HSE06 band edges of a bulk crystal in our DFT code (5 atoms): 10 s on 16 vCPUs (AMD EPYC).", "r²SCAN+rVV10 relaxation of a slab in our DFT code, 4 runs (80 to 230 atoms): 87 to 1,395 s each on 16 vCPUs (AMD EPYC).", "r²SCAN+rVV10 single point of a slab in our DFT code, 2 runs (230 atoms): 257 to 521 s each on 60 vCPUs (AMD EPYC, Intel Xeon).", "r²SCAN+rVV10 single point of a slab in our DFT code, 2 runs (80 to 150 atoms): 97 to 189 s each on 16 vCPUs (AMD EPYC, Intel Xeon).", "r²SCAN+rVV10 relaxation of a slab in our DFT code, 5 runs (80 to 230 atoms): 424 to 6,511 s each on 16 vCPUs (AMD EPYC, Intel Xeon).", "r²SCAN+rVV10 single point of a slab in our DFT code, 2 runs (80 atoms): 173 to 184 s each on 16 vCPUs (AMD EPYC).", "r²SCAN+rVV10 single point of a slab in our DFT code (230 atoms): 1,076 s on 60 vCPUs (AMD EPYC)."]}